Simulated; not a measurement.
{"material": "Pnma LaGaO₃(001) on Ia-3 Dy₂O₃(110)", "family": "junctions of semiconductors and insulators", "design": {"substrate": "Dy2O3", "film": "LaGaO3", "fit": 1}, "method": "One abrupt interface between two stoichiometric slabs in vacuum, at 0 K, with the film strained to the substrate. Indices are on the axes of each space group's standard setting. Each crystal was relaxed beforehand in r²SCAN+rVV10 in VASP. The learned potential PET-MAD ranked its faces and endings, and with D3 chose the arrangement, and but for magnetic metals and some other magnets set the film's thinning and inner displacements and each slab's far face, which DFT holds as they are. r²SCAN+rVV10 in our DFT code (PAW, 480 eV, dipole correction) relaxed up to 6 Å on each side of the interface, and the same atoms of each slab alone, for up to three pairs of endings. The values are those of the pair with the highest work of separation less the cost of its two cuts, which is the potential's less what the bare slabs gain in DFT. Band edges are those of the unstrained bulk crystals in HSE06, plus any spin–orbit shift from r²SCAN in VASP, lined up by the atoms' potentials in each slab's middle, and followed to the interface along any field there.", "check_against_measurements": {"summary": "The valence offsets were compared with published measurements on 103 pairs, whatever face was measured, and the conduction offsets on 40, many of them derived from measured gaps. They were 0.91 and 0.93 eV off (root mean square). Half of the valence offsets were within 0.38 eV, but 19 missed by over 1 eV, and the worst by 3.9 eV. Sorted afterwards, those with a face that is said to be made neutral by a partly filled plane, or with a warning of a field, did no better than predicting no change, and those with a gap of over 6 eV were about 1.2 eV off. The work and the dipole are unchecked. About a fifth of the library was added after this comparison: most of its magnets, ordered alloys and semimetals, every crystal of over 24 atoms, and those with Pr, Nd or a noble gas.", "properties": {"valence offset": {"bar": "missed, with a mean error in a change of 0.92 eV, against a bar of 0.35 and 1.76 for predicting no change", "least_change_taken_as_resolved": "0.95 eV"}, "conduction offset": {"bar": "missed, with a mean error in a change of 0.70 eV, against a bar of 0.35 and 1.42 for predicting no change", "least_change_taken_as_resolved": "0.95 eV"}}}, "known_limit": "Where our DFT code holds a lanthanide's 4f shell in the core, it uses pslibrary's PAW files with an added f projector. That projector was set by agreement with VASP, so a repeat in VASP isn't wholly independent.", "warnings": ["The 4f electrons of Dy are held in the core, as for a trivalent atom, by pslibrary's PAW files with an added f projector that was set by agreement with VASP.", "Only those faces of Dy₂O₃ that have small cells were tried, so it may have one of lower energy.", "Nothing tests how far the two crystals would react in time, or whether this interface could be grown. Other faces, endings or oxygen contents can give very different values."], "caution": "Some of these results are doubtful; see the notes after them.", "substrate": {"formula": "Dy2O3", "space_group": "Ia-3", "lattice_lengths_A": [10.57, 10.57, 10.57], "face": "(110)", "cells_in_the_ending": 1, "outer_planes_before_relaxing": "DyO₃, Dy₃O₂ at 0.4 Å, O at 0.6 Å, Dy₃O₃ at 2.1 Å", "on_the_relaxed_bare_face": "each element's outermost atom lies at a depth of 0.0 Å for O and 0.2 Å for Dy", "hse06_gap_eV": 5.49, "r2scan_rvv10_gap_without_spin_orbit_coupling_eV": 4.43, "spin_orbit_coupling_included": true, "bare_ionisation_energy_eV": 6.06, "bare_electron_affinity_eV": 0.57}, "film": {"formula": "LaGaO3", "space_group": "Pnma", "lattice_lengths_A": [5.491, 7.771, 5.51], "face": "(001)", "cells_in_the_ending": 1, "outer_planes_before_relaxing": "O₂, O at 0.9 Å, La₂Ga₂ at 1.2 Å, O at 1.6 Å (the cut goes through a plane of O₄, and leaves it partly filled, with O₂)", "on_the_relaxed_bare_face": "each element's outermost atom lies at a depth of 0.0 Å for O, 0.9 Å for La and 1.1 Å for Ga", "note": "The lattice lengths are the unstrained crystal's, and the bare levels the strained film's.", "hse06_gap_eV": 5.5, "r2scan_rvv10_gap_without_spin_orbit_coupling_eV": 4.46, "spin_orbit_coupling_included": true, "bare_ionisation_energy_eV": 7.79, "bare_electron_affinity_eV": 2.29}, "fit": "2 cells of LaGaO₃(001) on 1 of Dy₂O₃(110), with [1-10] along [1-1-1], in 79.0 Å² and 240 atoms; the film is strained by −3.8% and −3.8% in the plane and +3.0% along its normal", "values": {"valence_offset_eV": -0.31, "conduction_offset_eV": -0.3, "work_of_separation_J_per_m2": 1.63, "shortest_distance_across_A": 2.24, "interface_dipole_eV": 1.42, "alignment": "staggered (type II), with the lower conduction edge in LaGaO₃ and the higher valence edge in Dy₂O₃"}, "standard_errors": {"work_of_separation_J_per_m2": 0.02, "valence_offset_eV": 0.12, "conduction_offset_eV": 0.12, "interface_dipole_eV": 0.03, "shortest_distance_across_A": 0.01}, "definitions": {"valence_offset_eV": "The film's valence edge less the substrate's.", "conduction_offset_eV": "The film's conduction edge less the substrate's.", "work_of_separation_J_per_m2": "The energy to part the interface into two relaxed slabs, with the film still strained.", "shortest_distance_across_A": "The shortest distance between an atom of the substrate and one of the film.", "interface_dipole_eV": "How far joining raises the film's levels against the substrate's, from where a common vacuum level puts them.", "standard_errors": "Rough allowances for tied endings, a field in a slab, charge in r²SCAN's bands or a semimetal's gap on the k-mesh. They aren't statistical, and leave out the method's own error."}, "search": ["the learned potential PET-MAD, with D3's dispersion, relaxed 128 placings of 4 pairs of endings, and has a work of separation of 1.73 J/m² for this one", "Dy₂O₃ ends, before relaxing and in one cell of its face, in DyO₃, Dy₃O₂ at 0.4 Å, O at 0.6 Å, Dy₃O₃ at 2.1 Å", "LaGaO₃ ends, before relaxing and in one cell of its face, in O₂, O at 0.9 Å, La₂Ga₂ at 1.2 Å, O at 1.6 Å (the cut goes through a plane of O₄, and leaves it partly filled, with O₂)", "the potential has no spin, and was given Y in place of Dy"], "other_endings": ["in the same DFT with Dy₂O₃ ending in Dy₃O₃, DyO₃ at 0.4 Å, DyO₃ at 1.9 Å, Dy₃O₂ at 2.2 Å and LaGaO₃ ending in O₂, O at 1.1 Å, La₂Ga₂ at 1.5 Å, O at 1.9 Å (the cut goes through a plane of O₄, and leaves it partly filled, with O₂), which ranks 0.04 J/m² behind: valence offset −0.56 eV, conduction offset −0.55 eV, dipole +1.48 eV and work of separation 1.60 J/m², with a bare ionisation energy of 5.86 eV for Dy₂O₃, a bare ionisation energy of 7.90 eV for LaGaO₃ and O–Dy nearest across (its joined cell's furthest atom, of O, moved 1.36 Å; less sure, for a rearranged joined cell)", "in the same DFT with Dy₂O₃ ending in Dy₃O₃, DyO₃ at 0.4 Å, DyO₃ at 1.9 Å, Dy₃O₂ at 2.2 Å, which ranks 0.06 J/m² behind: valence offset −0.29 eV, conduction offset −0.28 eV, dipole +1.64 eV and work of separation 1.58 J/m², with a bare ionisation energy of 5.86 eV for Dy₂O₃ and O–Dy nearest across (its joined cell's furthest atom, of La, moved 0.92 Å)", "another pair of endings ties with the first, in this ranking or in the potential's alone, so its values could have come first"], "bonding": "shortest distance across 2.24 Å (O–Dy, the film's atom first); contacts within 1.17 times their covalent radii and 0.7 Å of both atoms' shortest: O–Dy 5.1 per nm² at 2.24–2.33 Å, La–O 5.1 per nm² at 2.34–2.82 Å", "structure": {"cell_A": [[9.154, 0.0, 0.0], [-3.051, 8.63, 0.0], [0.0, 0.0, 51.2]], "symbols": "Dy O O O Dy Dy O O O Dy O Dy O O Dy Dy O O Dy O Dy O O O Dy Dy O O O Dy O Dy O O Dy Dy O O Dy O Dy O O O Dy Dy O O O Dy O Dy O O Dy Dy O O Dy O Dy O O O Dy Dy O O O Dy O Dy O O Dy Dy O O Dy O Dy O O O Dy Dy O O O Dy O Dy O O Dy Dy O O Dy O O O O La Ga Ga La O O O O O O La Ga Ga La O O O O O O La Ga Ga La O O O O O O La Ga Ga La O O O O O O La Ga Ga La O O O O O O La Ga Ga La O O O O O O La Ga Ga La O O O O O O La Ga Ga La O O O O O O La Ga Ga La O O O O O O La Ga Ga La O O O O O O La Ga Ga La O O O O O O La Ga Ga La O O O O O O La Ga Ga La O O O O O O La Ga Ga La O O O", "substrate_atoms": 100, "positions_from_the_learned_potential_A": [[1.73, 5.12, 6.62], [5.41, 7.99, 6.59], [5.15, 0.82, 6.58], [3.92, 5.13, 6.66], [4.37, 2.92, 6.82], [-1.75, 7.25, 6.84], [6.48, 3.27, 6.97], [2.04, 3.06, 6.91], [-0.43, 5.51, 6.78], [7.3, 1.18, 7.0], [-0.76, 8.54, 8.21], [4.39, 6.59, 8.2], [2.03, 6.39, 8.33], [-0.49, 2.27, 8.49], [-1.5, 4.28, 8.46], [1.5, 8.61, 8.52], [6.59, 6.32, 8.61], [4.01, 2.17, 8.85], [1.68, 2.01, 8.81], [6.78, 0.09, 8.86], [-1.33, 7.39, 10.22], [6.59, 3.24, 10.27], [4.06, 5.6, 10.25], [-0.47, 5.25, 10.35], [1.72, 5.67, 10.45], [7.81, 1.36, 10.43], [2.05, 3.47, 10.52], [0.83, 7.83, 10.59], [0.85, 0.79, 10.61], [4.39, 3.39, 10.67], [3.9, 8.62, 11.98], [7.43, 4.45, 12.06], [-2.32, 6.71, 12.07], [3.78, 1.84, 12.22], [4.58, 6.47, 12.3], [1.53, 2.16, 12.3], [-0.73, 2.48, 12.39], [2.32, 6.24, 12.54], [1.72, 8.49, 12.55], [5.25, 4.32, 12.62], [7.82, 0.94, 13.93], [2.2, 3.51, 14.01], [-0.85, 5.11, 14.02], [1.0, 0.86, 14.1], [-1.72, 7.27, 14.17], [4.38, 2.96, 14.17], [0.47, 7.7, 14.25], [5.11, 7.37, 14.33], [5.63, 1.09, 14.34], [1.33, 5.53, 14.41], [5.38, 4.23, 15.72], [1.33, 2.3, 15.8], [8.16, 2.11, 15.81], [2.58, 6.61, 15.95], [4.58, 0.0, 16.04], [-1.53, 4.32, 16.04], [3.53, 2.02, 16.13], [-2.05, 6.52, 16.27], [4.77, 6.33, 16.28], [0.73, 4.4, 16.36], [4.77, 3.1, 17.67], [0.47, 7.54, 17.74], [1.0, 1.26, 17.76], [5.63, 0.93, 17.83], [7.82, 1.36, 17.91], [1.72, 5.67, 17.91], [5.11, 7.77, 17.99], [6.95, 3.52, 18.06], [3.9, 5.12, 18.08], [-1.72, 7.69, 18.15], [0.86, 4.32, 19.47], [4.36, 0.15, 19.55], [3.8, 2.41, 19.58], [6.83, 6.14, 19.7], [1.54, 2.15, 19.77], [4.59, 6.46, 19.78], [2.33, 6.81, 19.89], [8.43, 1.92, 20.0], [-1.31, 4.18, 20.0], [-0.87, 8.63, 20.07], [1.73, 5.28, 21.44], [5.24, 7.79, 21.51], [5.21, 0.82, 21.53], [4.04, 5.17, 21.59], [4.38, 2.97, 21.73], [-1.73, 7.25, 21.72], [6.58, 3.38, 21.74], [2.07, 3.09, 21.79], [-0.45, 5.37, 21.83], [7.43, 1.17, 21.87], [2.38, 0.04, 22.98], [4.41, 6.57, 23.31], [2.05, 6.37, 23.42], [-0.49, 2.22, 23.37], [7.62, 4.27, 23.42], [1.48, 8.6, 23.49], [6.56, 6.19, 23.55], [4.01, 2.29, 23.96], [1.72, 1.93, 23.61], [6.83, 0.1, 23.81], [5.86, 1.72, 44.62], [5.78, 8.27, 44.62], [3.13, 1.2, 44.12], [1.76, 5.73, 43.57], [4.97, 6.91, 43.56], [4.85, 0.51, 43.56], [4.81, 3.58, 43.69], [3.2, 7.75, 43.52], [0.82, 7.97, 42.28], [1.15, 1.29, 42.26], [5.3, 1.47, 41.97], [2.69, 3.34, 42.0], [7.84, 1.36, 41.14], [3.26, 1.37, 40.71], [3.3, 4.66, 40.74], [0.26, 6.82, 40.74], [3.31, 7.9, 40.8], [-1.24, 7.94, 40.34], [1.3, 7.79, 39.42], [3.85, 5.94, 39.39], [5.86, 1.34, 39.22], [5.39, 8.09, 39.26], [3.31, 1.43, 38.32], [1.8, 5.77, 37.9], [4.82, 6.81, 37.91], [4.82, 0.33, 37.91], [4.79, 3.53, 37.91], [3.29, 7.87, 37.49], [0.73, 7.96, 36.59], [1.2, 1.21, 36.55], [5.31, 1.48, 36.38], [2.73, 3.37, 36.42], [7.86, 1.4, 35.48], [3.26, 1.37, 35.06], [3.3, 4.65, 35.07], [0.24, 6.81, 35.07], [3.32, 7.92, 35.07], [-1.27, 7.9, 34.65], [1.28, 7.81, 33.75], [3.86, 5.93, 33.71], [5.86, 1.34, 33.55], [5.39, 8.09, 33.59], [3.31, 1.43, 32.65], [1.8, 5.77, 32.23], [4.82, 6.81, 32.23], [4.82, 0.33, 32.23], [4.79, 3.53, 32.24], [3.29, 7.87, 31.82], [0.71, 7.93, 30.98], [1.15, 1.18, 30.94], [5.33, 1.49, 30.68], [2.69, 3.39, 30.72], [7.82, 1.37, 29.78], [3.24, 1.38, 29.48], [3.31, 4.65, 29.31], [0.27, 6.81, 29.36], [3.38, 7.95, 29.44], [-1.3, 7.88, 29.0], [1.29, 8.08, 28.38], [4.15, 6.02, 28.32], [6.01, 1.54, 27.52], [5.56, 8.27, 27.61], [3.32, 1.57, 26.94], [1.83, 5.83, 25.87], [4.78, 6.72, 26.74], [4.81, 0.27, 26.81], [4.73, 3.44, 26.33], [3.27, 7.81, 26.35], [0.78, 7.93, 25.52], [0.99, 1.18, 25.58], [-0.24, 6.04, 44.62], [2.72, 3.95, 44.62], [6.18, 5.51, 44.12], [7.87, 1.41, 43.57], [1.92, 2.59, 43.56], [-1.25, 4.83, 43.56], [-1.29, 7.89, 43.69], [0.15, 3.44, 43.52], [6.93, 3.65, 42.28], [4.2, 5.6, 42.26], [-0.8, 5.78, 41.97], [5.75, 7.65, 42.0], [1.73, 5.68, 41.14], [6.31, 5.68, 40.71], [0.25, 0.35, 40.74], [6.36, 2.5, 40.74], [0.26, 3.58, 40.8], [4.86, 3.63, 40.34], [7.41, 3.48, 39.42], [0.8, 1.63, 39.39], [-0.25, 5.65, 39.22], [2.33, 3.78, 39.26], [6.36, 5.74, 38.32], [7.9, 1.45, 37.9], [1.77, 2.49, 37.91], [-1.28, 4.65, 37.91], [-1.31, 7.85, 37.91], [0.24, 3.56, 37.49], [6.84, 3.64, 36.59], [4.26, 5.52, 36.55], [-0.79, 5.8, 36.38], [5.78, 7.68, 36.42], [1.76, 5.71, 35.48], [6.32, 5.69, 35.06], [0.24, 0.33, 35.07], [6.35, 2.49, 35.07], [0.27, 3.61, 35.07], [4.83, 3.59, 34.65], [7.38, 3.5, 33.75], [0.81, 1.62, 33.71], [-0.25, 5.65, 33.55], [2.33, 3.78, 33.59], [6.36, 5.74, 32.65], [7.9, 1.45, 32.23], [1.77, 2.49, 32.23], [-1.28, 4.65, 32.23], [-1.31, 7.85, 32.24], [0.24, 3.56, 31.82], [6.83, 3.64, 30.93], [4.25, 5.47, 30.93], [-0.75, 5.8, 30.7], [5.74, 7.68, 30.7], [1.79, 5.74, 29.78], [6.33, 5.65, 29.44], [0.21, 0.37, 29.33], [6.36, 2.48, 29.27], [0.31, 3.7, 29.5], [4.8, 3.52, 28.91], [7.48, 3.69, 28.29], [0.99, 1.8, 28.34], [-0.09, 5.79, 27.65], [2.43, 4.03, 27.61], [6.51, 5.85, 26.83], [7.77, 1.26, 25.61], [1.59, 2.54, 26.77], [-1.23, 4.51, 26.7], [-1.3, 7.86, 26.61], [0.39, 3.82, 25.78], [6.9, 3.49, 25.42], [4.15, 5.53, 25.37]], "relaxed_positions_A": [[1.73, 5.12, 6.62], [5.41, 7.99, 6.59], [5.15, 0.82, 6.58], [3.92, 5.13, 6.66], [4.37, 2.92, 6.82], [-1.75, 7.25, 6.84], [6.48, 3.27, 6.97], [2.04, 3.06, 6.91], [-0.43, 5.51, 6.78], [7.3, 1.18, 7.0], [-0.76, 8.54, 8.21], [4.39, 6.59, 8.2], [2.03, 6.39, 8.33], [-0.49, 2.27, 8.49], [-1.5, 4.28, 8.46], [1.5, 8.61, 8.52], [6.59, 6.32, 8.61], [4.01, 2.17, 8.85], [1.68, 2.01, 8.81], [6.78, 0.09, 8.86], [-1.33, 7.39, 10.22], [6.59, 3.24, 10.27], [4.06, 5.6, 10.25], [-0.47, 5.25, 10.35], [1.72, 5.67, 10.45], [7.81, 1.36, 10.43], [2.05, 3.47, 10.52], [0.83, 7.83, 10.59], [0.85, 0.79, 10.61], [4.39, 3.39, 10.67], [3.9, 8.62, 11.98], [7.43, 4.45, 12.06], [-2.32, 6.71, 12.07], [3.78, 1.84, 12.22], [4.58, 6.47, 12.3], [1.53, 2.16, 12.3], [-0.73, 2.48, 12.39], [2.32, 6.24, 12.54], [1.72, 8.49, 12.55], [5.25, 4.32, 12.62], [7.82, 0.94, 13.93], [2.2, 3.51, 14.01], [-0.85, 5.11, 14.02], [1.0, 0.86, 14.1], [-1.72, 7.27, 14.17], [4.38, 2.96, 14.17], [0.47, 7.7, 14.25], [5.11, 7.37, 14.33], [5.63, 1.09, 14.34], [1.33, 5.53, 14.41], [5.38, 4.23, 15.72], [1.33, 2.3, 15.8], [8.16, 2.11, 15.81], [2.58, 6.61, 15.95], [4.58, 0.0, 16.04], [-1.53, 4.32, 16.04], [3.53, 2.02, 16.13], [-2.05, 6.52, 16.27], [4.77, 6.33, 16.28], [0.73, 4.4, 16.36], [4.77, 3.1, 17.67], [0.47, 7.54, 17.74], [1.0, 1.26, 17.76], [5.63, 0.93, 17.83], [7.82, 1.36, 17.91], [1.72, 5.67, 17.91], [5.11, 7.77, 17.99], [6.95, 3.52, 18.06], [3.9, 5.12, 18.08], [-1.72, 7.69, 18.15], [0.86, 4.32, 19.46], [4.36, 0.15, 19.54], [3.8, 2.41, 19.58], [6.83, 6.14, 19.69], [1.54, 2.15, 19.76], [4.59, 6.46, 19.78], [2.33, 6.81, 19.88], [8.43, 1.93, 19.99], [-1.31, 4.17, 20.0], [-0.87, 8.63, 20.06], [1.74, 5.28, 21.42], [5.24, 7.79, 21.5], [5.22, 0.83, 21.51], [4.05, 5.17, 21.58], [4.37, 2.96, 21.72], [-1.74, 7.23, 21.7], [6.59, 3.38, 21.74], [2.08, 3.09, 21.78], [-0.44, 5.37, 21.81], [7.43, 1.17, 21.86], [2.38, 0.04, 22.94], [4.41, 6.57, 23.29], [2.05, 6.37, 23.39], [-0.49, 2.22, 23.35], [7.64, 4.27, 23.4], [1.48, 8.59, 23.46], [6.56, 6.18, 23.54], [4.0, 2.27, 23.92], [1.73, 1.92, 23.59], [6.83, 0.1, 23.78], [5.86, 1.73, 44.6], [5.78, 8.28, 44.61], [3.13, 1.21, 44.1], [1.77, 5.74, 43.56], [4.98, 6.92, 43.55], [4.85, 0.52, 43.55], [4.82, 3.58, 43.67], [3.2, 7.76, 43.51], [0.83, 7.98, 42.27], [1.15, 1.3, 42.25], [5.31, 1.48, 41.96], [2.7, 3.35, 41.98], [7.84, 1.37, 41.13], [3.26, 1.38, 40.7], [3.3, 4.67, 40.73], [0.26, 6.83, 40.73], [3.31, 7.91, 40.79], [-1.24, 7.95, 40.33], [1.31, 7.8, 39.41], [3.86, 5.95, 39.37], [5.86, 1.35, 39.21], [5.39, 8.1, 39.25], [3.31, 1.44, 38.31], [1.8, 5.78, 37.89], [4.82, 6.82, 37.9], [4.82, 0.34, 37.89], [4.79, 3.54, 37.9], [3.29, 7.88, 37.48], [0.74, 7.97, 36.58], [1.21, 1.22, 36.54], [5.32, 1.49, 36.37], [2.73, 3.37, 36.41], [7.87, 1.41, 35.47], [3.27, 1.38, 35.05], [3.3, 4.66, 35.06], [0.25, 6.82, 35.06], [3.33, 7.93, 35.06], [-1.27, 7.91, 34.64], [1.28, 7.82, 33.74], [3.86, 5.94, 33.7], [5.86, 1.35, 33.54], [5.39, 8.1, 33.58], [3.31, 1.44, 32.63], [1.8, 5.78, 32.21], [4.82, 6.82, 32.22], [4.82, 0.34, 32.22], [4.79, 3.54, 32.23], [3.29, 7.88, 31.8], [0.71, 7.95, 30.96], [1.16, 1.19, 30.92], [5.33, 1.49, 30.66], [2.69, 3.4, 30.7], [7.82, 1.37, 29.77], [3.25, 1.39, 29.45], [3.31, 4.66, 29.31], [0.27, 6.82, 29.36], [3.38, 7.96, 29.42], [-1.3, 7.88, 29.01], [1.27, 8.07, 28.34], [4.13, 6.02, 28.28], [6.0, 1.53, 27.52], [5.54, 8.26, 27.61], [3.33, 1.57, 26.91], [1.82, 5.82, 25.84], [4.77, 6.73, 26.71], [4.81, 0.27, 26.78], [4.75, 3.47, 26.37], [3.27, 7.82, 26.3], [0.77, 7.92, 25.5], [0.98, 1.18, 25.57], [-0.24, 6.05, 44.6], [2.73, 3.96, 44.61], [6.19, 5.52, 44.1], [7.87, 1.42, 43.56], [1.92, 2.6, 43.55], [-1.25, 4.84, 43.55], [-1.29, 7.9, 43.67], [0.15, 3.45, 43.51], [6.93, 3.66, 42.27], [4.2, 5.61, 42.25], [-0.8, 5.79, 41.96], [5.75, 7.66, 41.98], [1.74, 5.69, 41.13], [6.31, 5.69, 40.7], [0.25, 0.36, 40.73], [6.36, 2.51, 40.73], [0.26, 3.59, 40.79], [4.86, 3.64, 40.33], [7.41, 3.49, 39.41], [0.8, 1.64, 39.37], [-0.24, 5.66, 39.21], [2.34, 3.78, 39.25], [6.36, 5.75, 38.31], [7.91, 1.46, 37.89], [1.77, 2.5, 37.9], [-1.28, 4.66, 37.89], [-1.31, 7.86, 37.9], [0.24, 3.57, 37.48], [6.84, 3.65, 36.58], [4.26, 5.53, 36.54], [-0.79, 5.81, 36.37], [5.78, 7.69, 36.41], [1.76, 5.72, 35.47], [6.32, 5.7, 35.05], [0.25, 0.34, 35.06], [6.35, 2.5, 35.06], [0.28, 3.62, 35.06], [4.83, 3.6, 34.64], [7.38, 3.51, 33.74], [0.81, 1.62, 33.7], [-0.24, 5.66, 33.54], [2.34, 3.78, 33.58], [6.36, 5.75, 32.63], [7.91, 1.46, 32.21], [1.77, 2.5, 32.22], [-1.28, 4.66, 32.22], [-1.31, 7.86, 32.23], [0.24, 3.57, 31.8], [6.83, 3.65, 30.91], [4.25, 5.49, 30.91], [-0.75, 5.8, 30.69], [5.74, 7.69, 30.69], [1.79, 5.74, 29.77], [6.32, 5.67, 29.42], [0.22, 0.37, 29.33], [6.37, 2.49, 29.27], [0.31, 3.71, 29.48], [4.8, 3.53, 28.9], [7.46, 3.69, 28.26], [0.99, 1.8, 28.31], [-0.1, 5.78, 27.64], [2.41, 4.02, 27.6], [6.5, 5.86, 26.81], [7.76, 1.26, 25.59], [1.6, 2.54, 26.74], [-1.23, 4.52, 26.67], [-1.3, 7.87, 26.63], [0.38, 3.82, 25.76], [6.9, 3.49, 25.41], [4.14, 5.53, 25.35]], "largest_force_eV_per_A": 0.011}, "notes_on_the_results": {"warnings": ["LaGaO₃'s bare levels, and so the dipole, are those of its partly filled plane, and may be far from a real surface's. So may the line-up, where the crystals hardly bond."]}, "run_times": ["structure search with the learned potential PET-MAD and D3 (240 atoms): 1,103 s on 16 vCPUs (Intel Xeon).", "r²SCAN+rVV10 potentials and edges of a bulk crystal in our DFT code, 2 runs (20 to 40 atoms): 6 to 9 s each on 16 vCPUs (AMD EPYC).", "HSE06 band edges of a bulk crystal in our DFT code (40 atoms): 116 s on 60 vCPUs (AMD EPYC).", "HSE06 band edges of a bulk crystal in our DFT code (20 atoms): 12 s on 60 vCPUs (AMD EPYC).", "r²SCAN+rVV10 relaxation of a slab in our DFT code, 7 runs (100 to 240 atoms): 69 to 1,365 s each on 16 vCPUs (Intel Xeon).", "r²SCAN+rVV10 single point of a slab in our DFT code, 3 runs (240 atoms): 422 to 513 s each on 60 vCPUs (Intel Xeon).", "r²SCAN+rVV10 single point of a slab in our DFT code, 4 runs (100 to 140 atoms): 128 to 409 s each on 16 vCPUs (Intel Xeon)."]}